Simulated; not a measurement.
{"series": "Single impacts of Ar at 15 eV on amorphous Al₂O₃, along the normal, aimed at point 1 of an evenly scattered sequence", "what_changes": "the surface's ending or coverage, and with it the atoms at the aim", "about": "These values are gathered from the members' own records, and the series may have further members that aren't given here. A pair of members is compared in the methods that have both. The methods disagree on it if two put it in opposite orders, each by more than any stated margin, and it's otherwise too close to tell if one is within that margin. Signs are counted likewise. A percentage is null where the mean size is within the margin. Agreement between methods doesn't show that they're right.", "quantities": [{"quantity": "the share of its energy that the projectile takes away, in %", "methods_and_checks": ["Each value is from one trajectory of a neutral atom into a slab at rest, by Born–Oppenheimer dynamics in VASP in the functional that is named. It hasn't been checked against measurements. The periodic cells are small, which can change what leaves and the damage. Such cells were tested against much larger ones with Ar, on a learned potential. Where either cell lost an atom off its top, both lost as many in about 70%. The counts of broken bonds differed by 28% of their mean. Bonds are judged by distance."], "members": [{"member": "a rearranged form of amorphous Al₂O₃ with F", "note": "In r²SCAN: The Ar is reflected, and keeps 2.59 eV (17.2% of its energy). Nothing else leaves within 253 fs. No bond is left broken or new.", "r²SCAN": 17.2}, {"member": "bare amorphous Al₂O₃", "note": "In r²SCAN: The Ar is reflected, and keeps 1.53 eV (10.2% of its energy). Nothing else leaves within 546 fs. Once relaxed, atoms of the slab that have moved by over 1 Å: 2 Al and 3 O (the deepest began 4.1 Å beneath the host's top). The furthest move is 1.41 Å. Bonds between its remaining atoms that are broken: 5 Al–O. New ones: 7 Al–O (1.80 to 2.17 Å). Its own record lists a doubt.", "r²SCAN": 10.2}]}, {"quantity": "the projectile's greatest depth beneath the top layer of Al atoms, in Å", "methods_and_checks": ["Each value is from one trajectory of a neutral atom into a slab at rest, by Born–Oppenheimer dynamics in VASP in the functional that is named. It hasn't been checked against measurements. That layer's height is the one above which the slab at rest has about one such atom per 30 Å²."], "members": [{"member": "a rearranged form of amorphous Al₂O₃ with F", "note": "Its highest Al, which is bonded to 3 O and 1 F, lies 0.9 Å above that layer, and its highest atom of any kind 2.3 Å.", "r²SCAN": -0.97}, {"member": "bare amorphous Al₂O₃", "note": "Its highest Al, which is bonded to 3 O, lies 0.8 Å above that layer, and its highest atom of any kind 1.3 Å. Its own record lists a doubt.", "r²SCAN": -1.5}]}, {"quantity": "the greatest kinetic energy of any of the slab's atoms, in eV", "methods_and_checks": ["Each value is from one trajectory of a neutral atom into a slab at rest, by Born–Oppenheimer dynamics in VASP in the functional that is named. It hasn't been checked against measurements."], "members": [{"member": "a rearranged form of amorphous Al₂O₃ with F", "r²SCAN": 3.96}, {"member": "bare amorphous Al₂O₃", "note": "Its own record lists a doubt.", "r²SCAN": 3.01}]}, {"quantity": "the potential energy at the step with the greatest force on the projectile, in eV", "methods_and_checks": ["Single points in VASP on structures from one r²SCAN trajectory for each member, counted from the slab at rest and the projectile far away. All the methods share those structures, and what an impact leaves is partly chance, so their agreement doesn't make a jump between members a trend. No such energy has been checked against a measurement."], "members": [{"member": "a rearranged form of amorphous Al₂O₃ with F", "r²SCAN": 5.45, "r²SCAN+rVV10": 5.27, "PBEsol": 5.1, "RPBE": 5.97}, {"member": "bare amorphous Al₂O₃", "note": "Its own record lists a doubt.", "r²SCAN": 8.93, "r²SCAN+rVV10": 8.78, "PBEsol": 8.68, "RPBE": 9.81}], "agreement": {"margin": 0.2, "all methods": {"on_each_member's_sign": {"agree": 2, "disagree": 0}, "on_each_pair's_order": {"agree": 1, "disagree": 0}}, "r²SCAN+rVV10 against r²SCAN": {"on_each_member's_sign": {"agree": 2, "disagree": 0}, "on_each_pair's_order": {"agree": 1, "disagree": 0}, "mean_difference": -0.165, "mean_absolute_difference_as_percent_of_the_mean_size": 2.3, "mean_absolute_difference_in_changes_between_members_as_percent_of_their_mean_size": 0.9}, "PBEsol against r²SCAN": {"on_each_member's_sign": {"agree": 2, "disagree": 0}, "on_each_pair's_order": {"agree": 1, "disagree": 0}, "mean_difference": -0.3, "mean_absolute_difference_as_percent_of_the_mean_size": 4.2, "mean_absolute_difference_in_changes_between_members_as_percent_of_their_mean_size": 2.9}, "RPBE against r²SCAN": {"on_each_member's_sign": {"agree": 2, "disagree": 0}, "on_each_pair's_order": {"agree": 1, "disagree": 0}, "mean_difference": 0.7, "mean_absolute_difference_as_percent_of_the_mean_size": 9.7, "mean_absolute_difference_in_changes_between_members_as_percent_of_their_mean_size": 10.3}}}]}